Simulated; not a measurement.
{"series": "Ordered monolayers: R = 11-aminoundecyl; bare RuAl(110); 5.32 molecules per nm²", "what_changes": "the head", "about": "These values are gathered from the members' own records, and the series may have further members that aren't given here. A pair of members is compared in the methods that have both. The methods disagree on it if two put it in opposite orders, each by more than any stated margin, and it's otherwise too close to tell if one is within that margin. Signs are counted likewise. A percentage is null where the mean size is within the margin. Agreement between methods doesn't show that they're right.", "quantities": [{"quantity": "the energy of the equation, per molecule, in eV", "methods_and_checks": ["Plane-wave PAW DFT in VASP 6.6.1, at 0 K with no vibrations. rev-vdW-DF2 relaxed the structures, and r²SCAN+rVV10, optB88-vdW and BEEF-vdW are single points on those. These calculations missed our marks against measured monolayers, as their changes of work function are off by 69 to 87%, mostly too negative, and their energies are unchecked. A second, harder search of 55 random layers found a packing over 0.1 eV lower for 3 of them, by up to 0.3 eV (16%). It moved their changes of work function, which depend strongly on the packing, by about 0.14 eV (12%) on average, and by up to 1.6 eV."], "members": [{"member": "R–COOH → RCOO* + ½ H₂", "rev-vdW-DF2": -2.36, "r²SCAN+rVV10": -2.44, "optB88-vdW": -2.89, "BEEF-vdW": -1.77}, {"member": "R–SH → RS* + ½ H₂", "rev-vdW-DF2": -2.93, "r²SCAN+rVV10": -3.07, "optB88-vdW": -3.28, "BEEF-vdW": -2.23}], "agreement": {"margin": 0.1, "all methods": {"on_each_member's_sign": {"agree": 2, "disagree": 0}, "on_each_pair's_order": {"agree": 1, "disagree": 0}}, "r²SCAN+rVV10 against rev-vdW-DF2": {"on_each_member's_sign": {"agree": 2, "disagree": 0}, "on_each_pair's_order": {"agree": 1, "disagree": 0}, "mean_difference": -0.11, "mean_absolute_difference_as_percent_of_the_mean_size": 4.2, "mean_absolute_difference_in_changes_between_members_as_percent_of_their_mean_size": 10.5}, "optB88-vdW against rev-vdW-DF2": {"on_each_member's_sign": {"agree": 2, "disagree": 0}, "on_each_pair's_order": {"agree": 1, "disagree": 0}, "mean_difference": -0.44, "mean_absolute_difference_as_percent_of_the_mean_size": 16.6, "mean_absolute_difference_in_changes_between_members_as_percent_of_their_mean_size": 31.6}, "BEEF-vdW against rev-vdW-DF2": {"on_each_member's_sign": {"agree": 2, "disagree": 0}, "on_each_pair's_order": {"agree": 1, "disagree": 0}, "mean_difference": 0.645, "mean_absolute_difference_as_percent_of_the_mean_size": 24.4, "mean_absolute_difference_in_changes_between_members_as_percent_of_their_mean_size": 19.3}}}, {"quantity": "the change of work function, in eV", "methods_and_checks": ["Plane-wave PAW DFT in VASP 6.6.1, at 0 K with no vibrations. rev-vdW-DF2 relaxed the structures, and r²SCAN+rVV10, optB88-vdW and BEEF-vdW are single points on those. These calculations missed our marks against measured monolayers, as their changes of work function are off by 69 to 87%, mostly too negative, and their energies are unchecked. A second, harder search of 55 random layers found a packing over 0.1 eV lower for 3 of them, by up to 0.3 eV (16%). It moved their changes of work function, which depend strongly on the packing, by about 0.14 eV (12%) on average, and by up to 1.6 eV."], "members": [{"member": "R–COOH → RCOO* + ½ H₂", "rev-vdW-DF2": -1.93, "r²SCAN+rVV10": -1.99, "optB88-vdW": -1.87, "BEEF-vdW": -1.78}, {"member": "R–SH → RS* + ½ H₂", "rev-vdW-DF2": -0.75, "r²SCAN+rVV10": -0.78, "optB88-vdW": -0.7, "BEEF-vdW": -0.64}], "agreement": {"margin": 0.3, "all methods": {"on_each_member's_sign": {"agree": 2, "disagree": 0}, "on_each_pair's_order": {"agree": 1, "disagree": 0}}, "r²SCAN+rVV10 against rev-vdW-DF2": {"on_each_member's_sign": {"agree": 2, "disagree": 0}, "on_each_pair's_order": {"agree": 1, "disagree": 0}, "mean_difference": -0.045, "mean_absolute_difference_as_percent_of_the_mean_size": 3.4, "mean_absolute_difference_in_changes_between_members_as_percent_of_their_mean_size": 2.5}, "optB88-vdW against rev-vdW-DF2": {"on_each_member's_sign": {"agree": 2, "disagree": 0}, "on_each_pair's_order": {"agree": 1, "disagree": 0}, "mean_difference": 0.055, "mean_absolute_difference_as_percent_of_the_mean_size": 4.1, "mean_absolute_difference_in_changes_between_members_as_percent_of_their_mean_size": 0.8}, "BEEF-vdW against rev-vdW-DF2": {"on_each_member's_sign": {"agree": 2, "disagree": 0}, "on_each_pair's_order": {"agree": 1, "disagree": 0}, "mean_difference": 0.13, "mean_absolute_difference_as_percent_of_the_mean_size": 9.7, "mean_absolute_difference_in_changes_between_members_as_percent_of_their_mean_size": 3.4}}}]}